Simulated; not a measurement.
{"title": "Ordered monolayers of R–PO(OH)₂ (R = octyl) on bare monoclinic HfO₂(-111)", "method": "Plane-wave PAW DFT in VASP 6.6.1, at 0 K with no vibrations. rev-vdW-DF2 relaxed the structures, and r²SCAN+rVV10, optB88-vdW and BEEF-vdW are single points on those. The three vdW-DFs use VASP's recommended PAW datasets at 500 eV, and r²SCAN+rVV10 harder ones at 600 eV. The single points have real-space projectors, a dipole correction and on a metal a finer mesh of k-points than the relaxations. Smearing is Gaussian, of 0.15 eV on a metal and otherwise 0.03, and energies are extrapolated to none. At each density, rigid molecules with extended chains were packed from random starts, the learned potential PET-MAD-S with D3 relaxed and varied the best of those, and DFT relaxed the lowest few. The free molecule is the lowest of up to four conformers, with its chain extended. A second search on the potential began from the lowest arrangements of the heads and their protons that it had found with ethyl tails.", "known_errors": "This kind of calculation missed our marks against measured monolayers, each of which was compared at its measured density, or else at the one with the lowest energy per molecule. For 33 layers the change of work function was off by 0.5 to 0.6 eV (69 to 87%, by the functional), mostly too negative, which is about as poor as guessing one value. Only 8 of those were measured from a clean face, and there rev-vdW-DF2 was off by 0.4 eV (56%). The tilts of 22 were off by 23° (109%), mostly too large. The thicknesses of 13 were off by 18%, and the densities of 18 by 19%, both mostly too small. The energies are unchecked. A second, harder search of 55 random layers found a packing over 0.1 eV lower for 3 of them, by up to 0.3 eV (16%). It moved their changes of work function, which depend strongly on the packing, by about 0.14 eV (12%) on average, and by up to 1.6 eV. Finer k-points moved 16 layers' energies by at most 0.02 eV (0.3% on average). The layer is a perfect crystal with at most three molecules in its cell, on a flat face. So small a cell can space the heads unevenly, which overstates a layer's crowding. A real layer has disordered chains, domains and pinholes, and may rebuild the face, as thiolates do on Cu, Ag and Au by binding adatoms. The search started from the stated form of the head, with acidic protons free to move, so another form may be lower. No barrier to forming the layer, or to its falling apart, was calculated. The energies leave out the entropy that a gas loses on binding, and any solvent, so they don't by themselves say which density forms. ", "face": {"name": "bare monoclinic HfO₂(-111)", "made": "The slab was cut from the bulk crystal, with 3 trilayers, of which the lowest is held. Its back is bare and relaxed. It keeps the lattice constants of r²SCAN+rVV10, and was relaxed again in each layer's own cell."}, "molecule": {"formula": "C₈H₁₉O₃P", "smiles": "OP(=O)(O)CCCCCCCC", "R": "octyl"}, "equation": "R–PO(OH)₂ → RPO₃H* + H*", "notation": "* marks what is on the face, and a negative energy is downhill from the clean face and the gas. The H* is on one of the face's anions. A tilt is from the face's normal, and the thickness runs from the clean face's highest atom to each molecule's highest, both other than H, and is averaged over the cell's molecules. The change of work function is that of the vacuum level over the face, against that under the slab. It leaves out band bending.", "layers": [{"molecules_per_nm²": 4.58, "area_per_molecule_Å²": 21.8, "molecules_in_the_cell": 2, "k_points": "3×3", "energy_of_the_equation_per_molecule_eV": {"rev-vdW-DF2": -3.21, "r²SCAN+rVV10": -3.52, "optB88-vdW": -3.56, "BEEF-vdW": -2.45}, "energy_per_area_in_rev-vdW-DF2_eV_per_nm²": -14.7, "change_of_work_function_eV": {"rev-vdW-DF2": -1.41, "r²SCAN+rVV10": -1.37, "optB88-vdW": -1.41, "BEEF-vdW": -1.29}, "tilt_of_each_tail_degrees": [14, 17], "thickness_Å": 12.2, "gauche_bonds_within_the_cell's_tails": 0, "each_molecule's_bonds_to_the_face_Å": ["O–Hf 2.18", "O–Hf 2.14, O–Hf 2.14"], "packings_relaxed_with_the_potential": 479, "DFT's_other_packings_above_it_eV_per_molecule": [0.08, 0.13], "doubts": ["Some of these results are doubtful; see the notes after them."], "notes_on_the_results": {"doubts": ["A proton has passed between the cell's heads, which hold 0 and 2 acidic H, so the equation gives only their average form."]}}, {"molecules_per_nm²": 2.29, "area_per_molecule_Å²": 43.7, "molecules_in_the_cell": 1, "k_points": "3×3", "energy_of_the_equation_per_molecule_eV": {"rev-vdW-DF2": -4.08, "r²SCAN+rVV10": -4.54, "optB88-vdW": -4.41, "BEEF-vdW": -3.4}, "energy_per_area_in_rev-vdW-DF2_eV_per_nm²": -9.4, "change_of_work_function_eV": {"rev-vdW-DF2": -1.29, "r²SCAN+rVV10": -1.25, "optB88-vdW": -1.28, "BEEF-vdW": -1.18}, "tilt_of_each_tail_degrees": [70], "thickness_Å": 6.6, "gauche_bonds_within_the_cell's_tails": 0, "each_molecule's_bonds_to_the_face_Å": ["O–Hf 2.12, O–Hf 2.14, O–Hf 2.22"], "packings_relaxed_with_the_potential": 240, "DFT's_other_packings_above_it_eV_per_molecule": [0.03, 0.05], "notes_on_the_results": {"doubts": ["Protons moved as it relaxed. In each cell the molecules have given 2 to the face, where by the equation they give 1. The values are of the relaxed structure."]}}], "between_the_densities": {"molecules_per_nm²_with_the_lowest_energy_per_molecule": {"rev-vdW-DF2": 2.29, "r²SCAN+rVV10": 2.29, "optB88-vdW": 2.29, "BEEF-vdW": 2.29}, "one_density_is_within_0.05_eV_of_the_lowest_in_every_method": true, "energy_of_each_added_molecule_eV": {"from 2.29 to 4.58 per nm²": {"rev-vdW-DF2": -2.3, "r²SCAN+rVV10": -2.5, "optB88-vdW": -2.7, "BEEF-vdW": -1.5}}, "note": "An added molecule's energy is a small difference between two layers, which magnifies their errors several times."}, "structure_of_one_layer": {"molecules_per_nm²": 4.58, "cell_Å": [[6.265, 3.678, 0.0], [-5.605, 3.678, 0.0], [0.0, 0.0, 42.0]], "atoms_Å": ["O -3.95 3.17 1.00 held", "O 4.99 4.09 1.45 held", "O -1.22 4.18 1.55 held", "Hf -2.43 2.31 1.90 held", "O 2.56 4.31 1.95 held", "Hf 3.79 2.56 2.16 held", "Hf 0.65 3.77 2.45 held", "O 1.77 1.99 2.14 held", "Hf -5.03 3.99 2.42 held", "O 0.22 5.78 2.94 held", "O -0.57 2.21 3.15 held", "O -3.36 3.06 3.49 held", "O 3.73 2.89 4.13", "O 1.03 3.85 4.51", "O 0.23 0.26 4.74", "Hf -0.12 5.71 5.06", "O -1.39 4.10 5.24", "Hf -0.29 2.25 5.27", "Hf -3.33 3.48 5.49", "O -2.22 1.67 5.54", "Hf 2.79 3.77 5.76", "O 1.78 1.82 6.01", "O 1.64 5.60 6.30", "O 4.48 2.89 6.63", "O -0.28 2.60 7.32", "O -3.01 3.60 7.67", "O 2.40 3.63 7.87", "Hf 1.41 1.70 8.11", "O -5.40 3.77 8.46", "Hf 1.96 5.63 8.47", "Hf 4.49 3.26 8.68", "O -0.03 5.03 8.61", "Hf -1.25 3.43 8.95", "O -2.29 1.56 9.08", "O -2.48 5.34 9.44", "O 0.48 2.54 9.77", "O -0.34 2.50 13.03", "P -1.72 2.91 12.44", "O -1.65 3.62 11.09", "O -2.57 1.58 12.30", "C -2.47 3.95 13.69", "C -2.49 3.29 15.08", "C -3.20 4.17 16.11", "C -3.15 3.58 17.52", "C -3.81 4.48 18.56", "C -3.73 3.92 19.98", "C -4.37 4.82 21.03", "C -4.26 4.26 22.45", "H 0.13 1.71 12.49", "H -3.48 4.19 13.33", "H -1.91 4.90 13.71", "H -1.46 3.09 15.41", "H -2.99 2.31 15.02", "H -4.25 4.33 15.80", "H -2.73 5.17 16.12", "H -2.10 3.40 17.80", "H -3.63 2.59 17.52", "H -3.34 5.48 18.54", "H -4.87 4.64 18.29", "H -4.20 2.92 20.01", "H -2.66 3.74 20.24", "H -5.43 4.98 20.77", "H -3.90 5.82 20.99", "H -4.74 4.92 23.19", "H -3.20 4.14 22.74", "H -4.74 3.27 22.53", "O -1.29 -0.62 10.76", "P 0.09 -0.68 11.44", "O 1.11 -1.53 10.60", "O 0.71 0.72 11.66", "C -0.04 -1.47 13.06", "C -0.78 -0.64 14.12", "C -0.71 -1.25 15.52", "C -1.38 -0.36 16.57", "C -1.31 -0.92 17.99", "C -1.96 -0.00 19.03", "C -1.89 -0.56 20.45", "C -2.53 0.36 21.49", "H 0.50 1.89 10.54", "H 0.99 -1.67 13.39", "H -0.50 -2.46 12.91", "H -1.83 -0.47 13.81", "H -0.33 0.37 14.16", "H 0.35 -1.42 15.80", "H -1.18 -2.25 15.53", "H -2.44 -0.18 16.28", "H -0.90 0.64 16.54", "H -1.80 -1.91 18.01", "H -0.26 -1.10 18.26", "H -1.48 0.99 19.00", "H -3.02 0.17 18.76", "H -0.84 -0.75 20.72", "H -2.38 -1.55 20.48", "H -2.49 -0.07 22.50", "H -3.59 0.56 21.25", "H -2.02 1.34 21.52", "H -2.51 5.35 10.42", "H -3.25 1.65 11.55"]}, "run_times": ["rev-vdW-DF2 relaxation of a molecule in VASP, with the learned potential PET-MAD-S choosing the steps, 4 runs (31 atoms): 406 to 775 s each on 32 vCPUs (AMD EPYC).", "single points of a molecule in VASP, in rev-vdW-DF2, optB88-vdW, BEEF-vdW (31 atoms): 419 s on 32 vCPUs (AMD EPYC).", "single points of a molecule in VASP, in r²SCAN+rVV10 (31 atoms): 472 s on 32 vCPUs (AMD EPYC).", "search over packings with the learned potential PET-MAD-S and D3, 10 runs (62 to 98 atoms): 637 to 1,390 s each on 32 vCPUs (AMD EPYC, Intel Xeon).", "rev-vdW-DF2 relaxation in VASP, with the learned potential PET-MAD-S choosing the steps, 6 runs (67 to 98 atoms): 472 to 2,805 s each on 32 vCPUs (AMD EPYC, Intel Xeon).", "rev-vdW-DF2 relaxation in VASP, with the learned potential PET-MAD-S choosing the steps, 3 runs (36 atoms): 640 to 1,187 s each on 16 vCPUs (AMD EPYC, Intel Xeon).", "single points in VASP, in rev-vdW-DF2, optB88-vdW, BEEF-vdW, 2 runs (67 to 98 atoms): 511 to 760 s each on 32 vCPUs (AMD EPYC).", "single points in VASP, in r²SCAN+rVV10, 3 runs (36 to 98 atoms): 706 to 1,533 s each on 32 vCPUs (AMD EPYC).", "single points in VASP, in rev-vdW-DF2, with spin, 2 runs (67 to 98 atoms): 606 to 694 s each on 32 vCPUs (AMD EPYC).", "single points in VASP, in rev-vdW-DF2, optB88-vdW, BEEF-vdW (36 atoms): 1,134 s on 16 vCPUs (AMD EPYC).", "search over packings with the learned potential PET-MAD-S and D3, 10 runs (49 to 67 atoms): 281 to 675 s each on 16 vCPUs (AMD EPYC)."]}